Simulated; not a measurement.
{"formula": "TaMoPt6", "space_group": "Pmm2", "property": "orbital make-up of the electronic states", "method": {"name": "r²SCAN, with Löwdin's projections of the states", "program": "our DFT code", "known_error": "In our tests on 61 crystals, our DFT code and VASP agreed within 0.05 eV on a centre and 1 point on a share nine times in ten, but another choice of orbitals often changes a share by 10 to 60% of itself, and typically moves a centre by 0.1 eV, or by 0.3 for an early metal's d and 0.7 for a metal's p."}, "notes": ["Our DFT code projects the states on free atoms' orbitals, made orthogonal by Löwdin's method, and our own script averages over energy, so counts and shares are approximate.", "A shell's centre is the mean energy of the middle 80% of its filled states, over all its element's atoms, and its marks are the means around their 10% and 90% points. Its count includes its share of the bonds, so a formally empty shell has one too.", "Energies are from the Fermi level, and states are counted down to −12 eV, or −17 for Ta 5d and Mo 4d. A shell may have gaps between its marks, so its centre is a mean and needn't be a level. Weight in a distant band can pull a mark far out, and the centre too.", "Densities of states are of both spins, and are converged to about 5%, except beside narrow peaks and in dips. Those at the Fermi level are averaged over about 0.1 eV, so beside a steep edge they take in its tail.", "The rest of the states lies in shells that aren't named, such as most elements' outer s, or in no orbital, as between the atoms. Most metals' empty p shells aren't projected on, so their neighbours' counts and shares take in part of that weight.", "These states are calculated without spin–orbit coupling, which would split Pt 5d and Ta 5d."], "values": {"filled_shells": {"Ta 5d": {"electrons_per_atom": 3.8, "centre_eV": -3.76, "lower_mark_eV": -6.8, "upper_mark_eV": -1.0}, "Mo 4d": {"electrons_per_atom": 5.1, "centre_eV": -3.28, "lower_mark_eV": -6.6, "upper_mark_eV": -0.5}, "Pt 5d": {"electrons_per_atom": 8.9, "centre_eV": -3.93, "lower_mark_eV": -6.4, "upper_mark_eV": -1.3}}, "states_at_the_fermi_level_per_eV_per_atom": 0.51, "mean_states_per_eV_per_atom_in_ranges_from_the_fermi_level": {"−1.5 to 0 eV": 0.76, "−0.3 to 0 eV": 0.59, "0 to 0.3 eV": 0.48, "0 to 1.5 eV": 0.71}, "shares_at_the_fermi_level_percent": {"Pt 5d": 49, "Mo 4d": 28, "Ta 5d": 9, "the rest": 15}, "states_at_the_fermi_level_per_eV_per_atom_of_its_element": {"Ta 5d": 0.35, "Mo 4d": 1.13, "Pt 5d": 0.33}}, "structure": {"cell": {"a": 4.577, "b": 5.522, "c": 4.873}, "sites": [["Ta", "1a", 0, 0, 0], ["Mo", "1d", 0.5, 0.5, 0.3208], ["Pt", "1b", 0, 0.5, 0.0128], ["Pt", "1c", 0.5, 0, 0.3166], ["Pt", "2g", 0, 0.253, 0.4968], ["Pt", "2h", 0.5, 0.2523, 0.8239]], "relaxed_in": "r²SCAN", "starting_structure": "a guess, made by putting other elements into another crystal's structure, and relaxing or resizing it with learned potentials"}, "ground_state": {"method": "r²SCAN", "program": "our DFT code", "energy_above_hull_meV_per_atom": 13, "magnetic_order": "none"}, "notes_on_the_results": {"notes": ["Within 1.5 eV of the Fermi level the density of states, per eV and atom and averaged over about 0.1 eV, is highest (1.10) at +1.40 eV. Within 1.5 eV of the Fermi level it is lowest (0.46) at +0.30 eV."]}, "run_times": {"this_property": ["Our DFT code, r²SCAN single point with density of states (8 atoms, 392 k-points, 2,352-point k-mesh for the density of states): 36 s on 16 vCPUs (AMD EPYC)."]}}